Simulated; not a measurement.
{"material": "P2₁/c MoO₂(10-1) on Cc Cu₂SiS₃(010)", "family": "metals on semiconductors and insulators", "design": {"substrate": "Cu2SiS3", "film": "MoO2", "fit": 1}, "method": "One abrupt interface between two stoichiometric slabs in vacuum, at 0 K, with the film strained to the substrate. Indices are on the axes of each space group's standard setting. Each crystal was relaxed beforehand in r²SCAN+rVV10 in VASP. The learned potential PET-MAD ranked its faces and endings, and with D3 chose the arrangement, and but for magnetic metals and some other magnets set the film's thinning and inner displacements and each slab's far face, which DFT holds as they are. r²SCAN+rVV10 in our DFT code (PAW, 480 eV, dipole correction) relaxed up to 6 Å on each side of the interface, and the same atoms of each slab alone, for up to three pairs of endings. The values are those of the pair with the highest work of separation less the cost of its two cuts, which is the potential's less what the bare slabs gain in DFT. Band edges are those of the unstrained bulk crystals in HSE06, plus any spin–orbit shift from r²SCAN in VASP, lined up by the atoms' potentials in each slab's middle, and followed to the interface along any field there.", "check_against_measurements": {"summary": "The barriers were compared with published measurements on 249 pairs, whatever face was measured and with a pair's two barriers related by its measured gap, and were 0.45 eV off for electrons and 0.53 for holes (root mean square), with the largest misses on wide gaps. Their differences between two substrates under one metal beat predicting none, though for electrons only narrowly without the gaps of over 5 eV, but those between two metals on one substrate didn't: they were 0.44 eV off against 0.38, though 70% of those measured at 0.2 eV or more had the right sign. The works were compared with those of 62 pairs, mostly from liquid drops on ceramics or glass and then raised by 28% (the median by which the solid metals' calculated surface energies exceed their liquids' measured surface tensions), and were 0.76 J/m² too high on average, most of all on nitrides, SiC and diamond, and their differences were worse than predicting none (1.04 against 0.54 J/m²). The dipole is unchecked. Where two metals' barriers were calculated to differ by 0.65 eV or more, the measured difference was typically a third of that, so a ranking of metals is the calculation's, and may not hold in real contacts. The 25 electron barriers that were calculated at 0.6 eV or less, with 1.5 eV or more for holes, were 0.5 eV too low on average. About a fifth of the library was added after this comparison: most of its magnets, ordered alloys and semimetals, every crystal of over 24 atoms, and those with Pr, Nd or a noble gas. Eleven electron barriers with those metals, seven of them Cr's, were then 0.77 eV off, or 0.43 without Cr on BN, which was 2.2 eV too low. Three more were stopped unfinished.", "properties": {"electron barrier": {"bar": "missed, with an error in a change of substrate of 0.63 eV, against a bar of 0.40 and 1.31 for predicting no change", "least_change_taken_as_resolved": "0.65 eV"}, "hole barrier": {"bar": "missed, with an error in a change of substrate of 0.80 eV, against a bar of 0.40 and 1.71 for predicting no change", "least_change_taken_as_resolved": "0.8 eV"}}, "failed": {"a barrier's change between two metals on one substrate": "an error of 0.44 eV, against a bar of 0.40 and 0.38 for predicting no change", "work of separation": "an error in a change of 1.04 J/m², against a bar of 0.45 and 0.54 for predicting no change"}}, "known_limit": "Against measurements of liquid metals on crystals with a gap, this method's works of separation did worse than predicting no change. They are those of ideal, clean faces, and can be many times the measured ones, above all on diamond, SiC and nitrides. Our DFT code often warns that a k-mesh, which is shifted off Γ, lacks the crystal's symmetry. For 107 bulk crystals with that warning, the HSE06 gaps were within 0.1 eV of VASP's. Its effect on the slabs is untested.", "warnings": ["MoO₂ is taken to have no magnetic order, and so has no spin here, whether or not r²SCAN would give it a moment.", "Nothing tests how far the two crystals would react in time, or whether this interface could be grown. Other faces, endings or oxygen contents can give very different values."], "caution": "Some of these results are doubtful; see the notes after them.", "substrate": {"formula": "Cu2SiS3", "space_group": "Cc", "lattice_lengths_A": [6.284, 11.067, 6.266], "face": "(010)", "cells_in_the_ending": 1, "outer_planes_before_relaxing": "CuSiS₂, Cu₂S₂ at 1.9 Å", "on_the_relaxed_bare_face": "each element's outermost atom lies at a depth of 0.0 Å for S, 0.9 Å for Cu and 0.9 Å for Si", "hse06_gap_eV": 2.51, "r2scan_rvv10_gap_without_spin_orbit_coupling_eV": 1.66, "spin_orbit_coupling_included": true, "bare_ionisation_energy_eV": 6.07, "bare_electron_affinity_eV": 3.56}, "film": {"formula": "MoO2", "space_group": "P2_1/c", "lattice_lengths_A": [5.534, 4.865, 5.636], "face": "(10-1)", "cells_in_the_ending": 1, "outer_planes_before_relaxing": "O₂, Mo₂ at 1.1 Å, O₂ at 2.2 Å, O₂ at 2.5 Å (the cut goes through a plane of O₃, and leaves it partly filled, with O₂)", "on_the_relaxed_bare_face": "each element's outermost atom lies at a depth of 0.0 Å for O and 1.3 Å for Mo", "note": "The lattice lengths are the unstrained crystal's, and the bare levels the strained film's.", "bare_work_function_eV": 6.19}, "fit": "4 cells of MoO₂(10-1) on 3 of Cu₂SiS₃(010), with [010] along [10-1], in 112.1 Å² and 264 atoms; the film is strained by +4.6% and −1.0% in the plane and −2.8% along its normal", "values": {"electron_barrier_eV": 1.79, "hole_barrier_eV": 0.72, "work_of_separation_J_per_m2": 1.64, "shortest_distance_across_A": 1.62, "interface_dipole_eV": 0.84}, "standard_errors": {"electron_barrier_eV": 0.2, "hole_barrier_eV": 0.2, "interface_dipole_eV": 0.2}, "definitions": {"electron_barrier_eV": "The substrate's conduction edge less the Fermi level.", "hole_barrier_eV": "The Fermi level less the substrate's valence edge.", "work_of_separation_J_per_m2": "The energy to part the interface into two relaxed slabs, with the film still strained.", "shortest_distance_across_A": "The shortest distance between an atom of the substrate and one of the film.", "interface_dipole_eV": "How far joining raises the film's levels against the substrate's, from where a common vacuum level puts them.", "standard_errors": "Rough allowances for tied endings, a field in a slab, charge in r²SCAN's bands or a semimetal's gap on the k-mesh. They aren't statistical, and leave out the method's own error."}, "search": ["the learned potential PET-MAD, with D3's dispersion, relaxed 32 placings, and has a work of separation of 1.32 J/m² for this one", "Cu₂SiS₃ ends, before relaxing and in one cell of its face, in CuSiS₂, Cu₂S₂ at 1.9 Å", "MoO₂ ends, before relaxing and in one cell of its face, in O₂, Mo₂ at 1.1 Å, O₂ at 2.2 Å, O₂ at 2.5 Å (the cut goes through a plane of O₃, and leaves it partly filled, with O₂)"], "other_endings": [], "bonding": "shortest distance across 1.62 Å (O–Si, the film's atom first); contacts within 1.17 times their covalent radii and 0.7 Å of both atoms' shortest: O–Si 3.6 per nm² at 1.62–1.68 Å, O–Cu 2.7 per nm² at 1.97–2.13 Å, Mo–S 4.5 per nm² at 2.26–2.62 Å", "structure": {"cell_A": [[-8.242, 5.966, 0.0], [-10.557, -5.966, 0.0], [0.0, 0.0, 48.0]], "symbols": "S S Si Cu S Cu Cu S Cu Si S S S S Si Cu S Cu Cu S Cu Si S S S S Si Cu S Cu Cu S Cu Si S S S S Si Cu S Cu Cu S Cu Si S S S S Si Cu S Cu Cu S Cu Si S S S S Si Cu S Cu Cu S Cu Si S S S S Si Cu S Cu Cu S Cu Si S S S S Si Cu S Cu Cu S Cu Si S S S S Si Cu S Cu Cu S Cu Si S S S S Si Cu S Cu Cu S Cu Si S S S S Si Cu S Cu Cu S Cu Si S S S S Si Cu S Cu Cu S Cu Si S S O O Mo Mo O O O O Mo Mo O O O O Mo Mo O O O O Mo Mo O O O O Mo Mo O O O O Mo Mo O O O O Mo Mo O O O O Mo Mo O O O O Mo Mo O O O O Mo Mo O O O O Mo Mo O O O O Mo Mo O O O O Mo Mo O O O O Mo Mo O O O O Mo Mo O O O O Mo Mo O O O O Mo Mo O O O O Mo Mo O O O O Mo Mo O O O O Mo Mo O O", "substrate_atoms": 144, "positions_from_the_learned_potential_A": [[-12.4, 2.33, 7.27], [-2.2, -0.77, 7.4], [-10.78, 3.28, 8.11], [-12.93, 0.33, 8.15], [-9.34, 2.32, 9.28], [-7.05, 2.97, 9.25], [-9.34, -0.01, 9.38], [-5.26, -0.7, 9.55], [-10.37, 2.99, 11.19], [-12.44, 0.13, 11.24], [-12.53, 2.23, 11.28], [-2.0, -0.66, 11.35], [-5.13, -0.67, 13.04], [-9.4, 2.23, 13.13], [-9.31, 0.14, 13.13], [-5.28, -2.98, 13.17], [-2.16, -0.69, 14.84], [-6.28, 0.01, 14.91], [-10.4, 3.0, 15.02], [-12.55, 2.29, 15.09], [-9.4, 0.01, 16.76], [-5.19, -2.84, 16.79], [-5.28, -0.75, 16.8], [-9.26, 2.32, 16.89], [-12.39, 2.32, 18.57], [-2.15, -0.75, 18.66], [-10.3, 3.12, 18.67], [-12.53, 0.01, 18.7], [-9.41, 2.29, 20.37], [-7.27, 3.0, 20.44], [-9.41, 0.01, 20.55], [-5.29, -0.69, 20.62], [-10.39, 2.99, 22.3], [-12.45, 0.14, 22.33], [-12.53, 2.23, 22.33], [-2.0, -0.67, 22.42], [-5.12, -0.65, 24.1], [-9.4, 2.22, 24.16], [-9.33, 0.13, 24.2], [-5.32, -2.92, 24.17], [-2.15, -0.68, 25.92], [-6.25, 0.07, 25.98], [-10.39, 3.02, 26.04], [-12.53, 2.29, 26.0], [-9.51, 0.06, 27.61], [-5.15, -2.84, 27.72], [-5.25, -0.71, 27.87], [-9.36, 2.27, 27.92], [-6.14, 2.33, 7.27], [-14.73, -0.77, 7.4], [-15.07, -2.68, 8.11], [-6.66, 0.33, 8.15], [-13.63, -3.64, 9.28], [-11.34, -3.0, 9.25], [-3.07, -0.01, 9.38], [-17.8, -0.7, 9.55], [-14.66, -2.97, 11.19], [-6.17, 0.13, 11.24], [-6.26, 2.23, 11.28], [-14.53, -0.66, 11.35], [-17.67, -0.67, 13.04], [-3.14, 2.23, 13.13], [-3.05, 0.14, 13.13], [-7.25, 2.99, 13.17], [-14.69, -0.69, 14.84], [-10.57, -5.95, 14.91], [-14.69, -2.97, 15.02], [-6.28, 2.29, 15.09], [-3.13, 0.01, 16.76], [-7.17, 3.12, 16.79], [-7.26, 5.22, 16.8], [-13.55, -3.65, 16.89], [-6.12, 2.32, 18.57], [-14.68, -0.75, 18.66], [-14.59, -2.84, 18.67], [-6.27, 0.01, 18.7], [-13.7, -3.67, 20.37], [-11.56, -2.97, 20.44], [-3.15, 0.01, 20.55], [-17.83, -0.69, 20.62], [-14.68, -2.98, 22.3], [-6.18, 0.14, 22.33], [-6.27, 2.23, 22.33], [-14.53, -0.67, 22.42], [-17.68, -0.66, 24.12], [-3.12, 2.25, 24.21], [-3.03, 0.16, 24.23], [-7.28, 3.03, 24.2], [-14.75, -0.65, 26.0], [-18.77, -0.0, 26.08], [-14.64, -2.94, 26.16], [-6.27, 2.33, 26.06], [-3.14, 0.11, 27.89], [-7.28, 2.78, 27.86], [-7.39, 4.96, 27.99], [-13.58, -3.63, 28.02], [-10.43, -3.64, 7.27], [-8.46, -0.77, 7.4], [-8.8, -2.68, 8.11], [-10.95, -5.63, 8.15], [-7.36, -3.64, 9.28], [-13.32, 2.97, 9.25], [-15.6, -0.01, 9.38], [-11.53, -0.7, 9.55], [-8.39, -2.97, 11.19], [-10.46, -5.84, 11.24], [-10.55, -3.74, 11.28], [-8.26, -0.66, 11.35], [-11.4, -0.67, 13.04], [-7.43, -3.73, 13.13], [-15.58, 0.14, 13.13], [-11.54, -2.98, 13.17], [-8.43, -0.69, 14.84], [-12.55, 0.01, 14.91], [-8.42, -2.97, 15.02], [-10.57, -3.67, 15.09], [-15.66, 0.01, 16.76], [-11.46, -2.84, 16.79], [-11.55, -0.75, 16.8], [-7.28, -3.65, 16.89], [-10.41, -3.65, 18.57], [-8.41, -0.75, 18.66], [-8.33, -2.84, 18.67], [-10.56, -5.96, 18.7], [-7.44, -3.67, 20.37], [-5.29, -2.97, 20.44], [-15.68, 0.01, 20.55], [-11.56, -0.69, 20.62], [-8.41, -2.98, 22.3], [-10.47, -5.82, 22.33], [-10.56, -3.73, 22.33], [-8.27, -0.67, 22.42], [-11.42, -0.67, 24.12], [-7.42, -3.75, 24.17], [-15.58, 0.13, 24.24], [-11.51, -2.99, 24.3], [-8.37, -0.74, 25.82], [-12.56, -0.02, 26.08], [-8.34, -3.03, 26.1], [-10.49, -3.7, 26.18], [-15.88, 0.17, 27.94], [-11.18, -3.08, 28.12], [-11.48, -0.82, 27.9], [-7.17, -3.48, 28.0], [-7.27, -1.21, 40.73], [-8.56, -3.57, 40.53], [-6.53, -0.09, 39.39], [-8.01, -2.22, 39.28], [-9.8, -2.72, 38.52], [-8.23, -0.43, 38.41], [-5.31, -0.88, 38.24], [-6.84, -3.08, 38.12], [-11.04, -1.97, 37.07], [-5.18, -2.44, 36.97], [-9.38, -1.31, 36.09], [-7.63, 0.9, 35.96], [-8.04, -3.96, 35.85], [-6.46, -1.62, 35.72], [-8.2, -2.29, 34.78], [-9.57, -4.32, 34.63], [-8.09, -0.5, 33.73], [-9.75, -2.62, 33.6], [-6.91, -3.01, 33.45], [-5.2, -0.79, 33.29], [-9.34, 0.31, 32.41], [-14.95, 1.36, 32.34], [-7.65, 0.9, 31.33], [-9.15, -1.33, 31.27], [-6.29, -1.73, 30.96], [-7.97, -3.91, 30.92], [-6.58, -0.02, 29.98], [-7.96, -2.02, 29.94], [-9.76, -2.8, 29.08], [-8.11, -0.44, 28.85], [-11.39, 1.77, 40.73], [-12.68, -0.59, 40.53], [-10.66, 2.9, 39.39], [-12.13, 0.77, 39.28], [-13.93, 0.26, 38.52], [-12.35, 2.56, 38.41], [-9.43, 2.11, 38.24], [-10.96, -0.1, 38.12], [-15.16, 1.02, 37.07], [-9.31, 0.54, 36.97], [-13.5, 1.67, 36.09], [-11.76, 3.88, 35.96], [-12.16, -0.98, 35.85], [-10.58, 1.36, 35.72], [-12.32, 0.7, 34.78], [-13.69, -1.34, 34.63], [-12.22, 2.48, 33.74], [-13.87, 0.37, 33.61], [-11.03, -0.03, 33.45], [-9.32, 2.17, 33.31], [-5.21, -2.66, 32.41], [-10.84, -1.64, 32.33], [-11.78, 3.9, 31.35], [-13.24, 1.66, 31.29], [-10.39, 1.26, 30.97], [-12.08, -0.88, 30.93], [-10.67, 3.02, 30.01], [-12.08, 0.92, 29.96], [-13.76, 0.23, 29.19], [-12.38, 2.65, 28.91], [-10.49, -5.69, 40.73], [-9.46, 3.88, 40.53], [-9.75, -4.56, 39.39], [-8.91, 5.24, 39.28], [-2.47, -1.23, 38.52], [-11.45, -4.9, 38.41], [-16.77, 0.61, 38.24], [-7.74, 4.37, 38.12], [-3.7, -0.48, 37.07], [-16.64, -0.95, 36.97], [-2.04, 0.18, 36.09], [-10.85, -3.57, 35.96], [-8.94, 3.5, 35.85], [-17.92, -0.13, 35.72], [-9.1, 5.17, 34.78], [-10.47, 3.13, 34.63], [-11.31, -4.99, 33.75], [-2.43, -1.13, 33.59], [-7.85, 4.38, 33.47], [-16.62, 0.68, 33.36], [-12.62, -4.18, 32.47], [-7.64, 2.79, 32.28], [-10.92, -3.57, 31.48], [-1.84, 0.22, 31.28], [-17.78, -0.24, 31.14], [-8.87, 3.62, 30.84], [-9.8, -4.44, 30.28], [-8.84, 5.47, 29.97], [-2.2, -1.2, 29.07], [-11.21, -4.62, 28.94], [-14.61, -2.7, 40.73], [-5.34, 0.9, 40.53], [-13.87, -1.58, 39.39], [-4.79, 2.26, 39.28], [-6.59, 1.75, 38.52], [-15.57, -1.92, 38.41], [-12.65, -2.37, 38.24], [-3.62, 1.39, 38.12], [-7.82, 2.51, 37.07], [-12.52, -3.93, 36.97], [-6.16, 3.16, 36.09], [-14.97, -0.59, 35.96], [-4.82, 0.51, 35.85], [-13.8, -3.11, 35.72], [-4.98, 2.19, 34.78], [-6.35, 0.15, 34.63], [-15.43, -2.01, 33.76], [-6.54, 1.84, 33.59], [-3.74, 1.42, 33.46], [-12.5, -2.29, 33.35], [-16.73, -1.23, 32.48], [-3.54, -0.16, 32.26], [-15.03, -0.57, 31.53], [-5.94, 3.18, 31.27], [-13.66, -3.16, 31.13], [-4.75, 0.65, 30.78], [-13.97, -1.36, 30.24], [-4.65, 2.56, 29.93], [-6.45, 1.92, 28.98], [-15.41, -1.64, 29.04]], "relaxed_positions_A": [[-12.4, 2.33, 7.27], [-2.2, -0.77, 7.4], [-10.78, 3.28, 8.11], [-12.93, 0.33, 8.15], [-9.34, 2.32, 9.28], [-7.05, 2.97, 9.25], [-9.34, -0.01, 9.38], [-5.26, -0.7, 9.55], [-10.37, 2.99, 11.19], [-12.44, 0.13, 11.24], [-12.53, 2.23, 11.28], [-2.0, -0.66, 11.35], [-5.13, -0.67, 13.04], [-9.4, 2.23, 13.13], [-9.31, 0.14, 13.13], [-5.28, -2.98, 13.17], [-2.16, -0.69, 14.84], [-6.28, 0.01, 14.91], [-10.4, 3.0, 15.02], [-12.55, 2.29, 15.09], [-9.4, 0.01, 16.76], [-5.19, -2.84, 16.79], [-5.28, -0.75, 16.8], [-9.26, 2.32, 16.89], [-12.39, 2.32, 18.57], [-2.15, -0.75, 18.66], [-10.3, 3.12, 18.67], [-12.53, 0.01, 18.7], [-9.41, 2.29, 20.37], [-7.27, 3.0, 20.44], [-9.41, 0.01, 20.55], [-5.29, -0.69, 20.62], [-10.39, 2.99, 22.3], [-12.45, 0.14, 22.33], [-12.53, 2.23, 22.33], [-2.0, -0.67, 22.42], [-5.16, -0.66, 24.12], [-9.44, 2.2, 24.17], [-9.35, 0.1, 24.21], [-5.27, -2.95, 24.21], [-2.13, -0.74, 25.87], [-6.42, -0.01, 25.98], [-10.41, 2.95, 26.07], [-12.53, 2.19, 26.05], [-9.96, 0.04, 27.86], [-5.13, -2.87, 27.75], [-5.34, -0.74, 27.84], [-9.45, 2.23, 28.0], [-6.14, 2.33, 7.27], [-14.73, -0.77, 7.4], [-15.07, -2.68, 8.11], [-6.66, 0.33, 8.15], [-13.63, -3.64, 9.28], [-11.34, -3.0, 9.25], [-3.07, -0.01, 9.38], [-17.8, -0.7, 9.55], [-14.66, -2.97, 11.19], [-6.17, 0.13, 11.24], [-6.26, 2.23, 11.28], [-14.53, -0.66, 11.35], [-17.67, -0.67, 13.04], [-3.14, 2.23, 13.13], [-3.05, 0.14, 13.13], [-7.25, 2.99, 13.17], [-14.69, -0.69, 14.84], [-10.57, -5.95, 14.91], [-14.69, -2.97, 15.02], [-6.28, 2.29, 15.09], [-3.13, 0.01, 16.76], [-7.17, 3.12, 16.79], [-7.26, 5.22, 16.8], [-13.55, -3.65, 16.89], [-6.12, 2.32, 18.57], [-14.68, -0.75, 18.66], [-14.59, -2.84, 18.67], [-6.27, 0.01, 18.7], [-13.7, -3.67, 20.37], [-11.56, -2.97, 20.44], [-3.15, 0.01, 20.55], [-17.83, -0.69, 20.62], [-14.68, -2.98, 22.3], [-6.18, 0.14, 22.33], [-6.27, 2.23, 22.33], [-14.53, -0.67, 22.42], [-17.67, -0.69, 24.09], [-3.14, 2.24, 24.24], [-3.06, 0.14, 24.21], [-7.33, 3.0, 24.16], [-14.81, -0.7, 25.99], [-18.75, -0.12, 26.05], [-14.84, -3.0, 26.14], [-6.42, 2.26, 26.06], [-3.19, -0.11, 27.76], [-7.35, 2.77, 27.89], [-7.4, 4.96, 28.01], [-13.99, -3.91, 27.99], [-10.43, -3.64, 7.27], [-8.46, -0.77, 7.4], [-8.8, -2.68, 8.11], [-10.95, -5.63, 8.15], [-7.36, -3.64, 9.28], [-13.32, 2.97, 9.25], [-15.6, -0.01, 9.38], [-11.53, -0.7, 9.55], [-8.39, -2.97, 11.19], [-10.46, -5.84, 11.24], [-10.55, -3.74, 11.28], [-8.26, -0.66, 11.35], [-11.4, -0.67, 13.04], [-7.43, -3.73, 13.13], [-15.58, 0.14, 13.13], [-11.54, -2.98, 13.17], [-8.43, -0.69, 14.84], [-12.55, 0.01, 14.91], [-8.42, -2.97, 15.02], [-10.57, -3.67, 15.09], [-15.66, 0.01, 16.76], [-11.46, -2.84, 16.79], [-11.55, -0.75, 16.8], [-7.28, -3.65, 16.89], [-10.41, -3.65, 18.57], [-8.41, -0.75, 18.66], [-8.33, -2.84, 18.67], [-10.56, -5.96, 18.7], [-7.44, -3.67, 20.37], [-5.29, -2.97, 20.44], [-15.68, 0.01, 20.55], [-11.56, -0.69, 20.62], [-8.41, -2.98, 22.3], [-10.47, -5.82, 22.33], [-10.56, -3.73, 22.33], [-8.27, -0.67, 22.42], [-11.44, -0.7, 24.12], [-7.39, -3.75, 24.16], [-15.58, 0.12, 24.22], [-11.53, -3.01, 24.28], [-8.57, -0.71, 25.96], [-12.58, -0.15, 26.08], [-8.24, -2.99, 26.11], [-10.38, -3.82, 26.07], [-15.93, 0.19, 27.9], [-10.84, -3.15, 27.99], [-11.8, -1.26, 27.94], [-7.14, -3.52, 28.05], [-7.24, -1.12, 40.76], [-8.53, -3.49, 40.56], [-6.5, 0.0, 39.42], [-7.98, -2.13, 39.31], [-9.77, -2.64, 38.55], [-8.2, -0.34, 38.45], [-5.28, -0.79, 38.27], [-6.81, -3.0, 38.15], [-11.01, -1.88, 37.11], [-5.15, -2.35, 37.0], [-9.35, -1.22, 36.12], [-7.6, 0.99, 35.99], [-8.01, -3.87, 35.88], [-6.43, -1.53, 35.75], [-8.17, -2.2, 34.81], [-9.54, -4.24, 34.66], [-8.06, -0.43, 33.76], [-9.72, -2.53, 33.64], [-6.88, -2.93, 33.52], [-5.15, -0.7, 33.35], [-9.3, 0.41, 32.45], [-14.93, 1.45, 32.37], [-7.64, 1.0, 31.38], [-9.13, -1.24, 31.29], [-6.28, -1.63, 31.07], [-7.96, -3.8, 31.02], [-6.58, 0.06, 30.0], [-7.9, -1.93, 29.98], [-9.58, -2.79, 29.03], [-8.15, -0.35, 28.9], [-11.36, 1.86, 40.76], [-12.65, -0.5, 40.56], [-10.63, 2.98, 39.42], [-12.1, 0.86, 39.31], [-13.9, 0.35, 38.55], [-12.32, 2.64, 38.45], [-9.4, 2.19, 38.27], [-10.93, -0.01, 38.15], [-15.13, 1.1, 37.11], [-9.28, 0.63, 37.0], [-13.47, 1.76, 36.12], [-11.73, 3.97, 35.99], [-12.13, -0.89, 35.88], [-10.55, 1.45, 35.75], [-12.29, 0.78, 34.81], [-13.66, -1.25, 34.66], [-12.19, 2.56, 33.77], [-13.85, 0.45, 33.65], [-10.98, 0.05, 33.51], [-9.25, 2.26, 33.36], [-5.21, -2.56, 32.46], [-10.8, -1.53, 32.35], [-11.79, 4.04, 31.41], [-13.23, 1.78, 31.35], [-10.36, 1.41, 31.09], [-12.01, -0.72, 30.99], [-10.62, 3.13, 30.09], [-12.02, 1.1, 30.08], [-13.59, 0.35, 29.2], [-12.35, 2.78, 28.98], [-10.46, -5.6, 40.76], [-9.43, 3.97, 40.56], [-9.72, -4.47, 39.42], [-8.88, 5.33, 39.31], [-2.44, -1.15, 38.55], [-11.42, -4.81, 38.45], [-16.74, 0.7, 38.27], [-7.71, 4.46, 38.15], [-3.67, -0.39, 37.11], [-16.61, -0.86, 37.0], [-2.01, 0.27, 36.12], [-10.82, -3.49, 35.99], [-8.91, 3.58, 35.88], [-17.89, -0.04, 35.75], [-9.07, 5.26, 34.81], [-10.44, 3.22, 34.66], [-11.29, -4.89, 33.76], [-2.4, -1.04, 33.62], [-7.79, 4.49, 33.5], [-16.59, 0.77, 33.39], [-12.59, -4.07, 32.47], [-7.59, 2.91, 32.29], [-10.89, -3.44, 31.47], [-1.83, 0.32, 31.29], [-17.76, -0.12, 31.15], [-8.82, 3.74, 30.91], [-9.78, -4.36, 30.29], [-8.81, 5.58, 29.97], [-2.19, -1.1, 29.12], [-11.3, -4.46, 28.92], [-14.58, -2.62, 40.76], [-5.31, 0.99, 40.56], [-13.84, -1.49, 39.42], [-4.76, 2.35, 39.31], [-6.56, 1.84, 38.55], [-15.54, -1.83, 38.45], [-12.62, -2.28, 38.27], [-3.59, 1.48, 38.15], [-7.79, 2.59, 37.11], [-12.49, -3.85, 37.0], [-6.13, 3.25, 36.12], [-14.94, -0.5, 35.99], [-4.79, 0.6, 35.88], [-13.77, -3.03, 35.75], [-4.95, 2.27, 34.81], [-6.32, 0.24, 34.66], [-15.4, -1.92, 33.78], [-6.5, 1.93, 33.62], [-3.7, 1.53, 33.48], [-12.47, -2.2, 33.37], [-16.68, -1.13, 32.48], [-3.52, -0.05, 32.27], [-14.97, -0.46, 31.5], [-5.91, 3.29, 31.27], [-13.62, -3.05, 31.09], [-4.74, 0.73, 30.81], [-13.88, -1.25, 30.2], [-4.59, 2.6, 29.85], [-6.48, 2.0, 29.04], [-15.3, -1.52, 29.01]], "largest_force_eV_per_A": 0.053}, "notes_on_the_results": {"warnings": ["The Fermi level has reached r²SCAN's own valence band, whose carriers hold it back, so the barriers are less sure. The edges are read just behind the relaxed atoms."]}, "run_times": ["structure search with the learned potential PET-MAD and D3 (264 atoms): 849 s on 16 vCPUs (AMD EPYC).", "r²SCAN+rVV10 potentials and edges of a bulk crystal in our DFT code (12 atoms): 11 s on 16 vCPUs (AMD EPYC).", "HSE06 band edges of a bulk crystal in our DFT code (12 atoms): 19 s on 16 vCPUs (AMD EPYC).", "r²SCAN+rVV10 relaxation of a slab in our DFT code, 3 runs (120 to 264 atoms): 123 to 1,213 s each on 16 vCPUs (AMD EPYC).", "r²SCAN+rVV10 single point of a slab in our DFT code (264 atoms): 532 s on 60 vCPUs (Intel Xeon).", "r²SCAN+rVV10 single point of a slab in our DFT code, 2 runs (120 to 144 atoms): 127 to 409 s each on 16 vCPUs (AMD EPYC)."]}